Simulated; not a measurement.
{"property": "segregation of a dopant, solute or vacancy to a planar fault", "host": "Ge", "host_structure": "diamond-cubic", "fault": "coherent twin boundary on (1 1 1)", "guest": "interstitial Fe, neutral", "series": ["Interstitials at the coherent twin boundary on (1 1 1) in diamond-cubic Ge"], "definition": "A segregation energy is that of the cell with the guest at a site, less that with it at the reference, 7.0 Å from the fault's middle. A negative one means that the fault binds the guest. The record is for this charge alone, which needn't be the stable one.", "method": "r²SCAN in VASP 6.6.1, with plane waves and PAW, in a fixed periodic cell of 240 sites, in which the faults lie 16 Å apart and the guest 13.9 Å from its images. The learned potential PET-MAD, which knows no charge, relaxed 17 starts, in the empty spheres and bonds near the fault and far from it. r²SCAN relaxed every atom from 10 starts, among them the potential's lowest forms, shaken and without symmetry. It took the PAW files Ge and Fe, and our own optimiser moved the atoms. Any Bader charges are critic2's, on VASP's grid, and any moments are within the PAW spheres. The plane waves had a cutoff of 350 eV, with Gaussian smearing of 0.01 eV, and energies are taken to zero width. The k-mesh was 2×2×1, shifted off Γ. Each final structure was run with and without spin, unless it had closed shells and a gap of over 0.4 eV, and the lower state kept. HSE06 and PBEsol repeated the main sites as single points on r²SCAN's structures, at 350 and 350 eV. The structures were scaled by 1.004 for PBEsol, which brings the pure host to that functional's own volume. HSE06 began from r²SCAN's spin, at the one k-point (¼, ¼, ¼) and with a coarser grid for the orbitals, and its energies add r²SCAN's change from those to its own mesh and grid. There is no spin–orbit coupling, and no vibration or temperature. Neighbours are listed out to 3.00 Å, or to 1.22 times the nearest one's distance if that is more. The clean fault's and the perfect crystal's values are from smaller cells, with their own meshes and cutoffs.", "known_errors": "No segregation energy has been checked against a measurement. Wider or longer cells moved ten guests' energies by 0.003 eV (3%) on average, and at most by 0.019. A search with about three times the starts, and harder shakes, changed one of 32 cases drawn at random by over 0.01 eV: an interstitial H, by 0.08. None of those guests had a lone pair. Any checks and tests that are quoted were made in another program, our DFT code, on like cells. On 33 cases in semiconductors, the two programs' segregation energies differed on average by 0.005 eV (2%) in r²SCAN and 0.004 (2%) in HSE06, and at most by 0.04 of 1.5 eV.", "segregation_energy_on_the_lowest_site_found_in_the_fault's_own_layers_eV": {"r2SCAN": -0.141, "HSE06": -0.048, "PBEsol": -0.173}, "agreement": "The methods agree on the sign. They span 0.125, or 104% of their mean size.", "sites": [{"height_ang": 0.0, "segregation_energy_eV": {"r2SCAN": -0.141, "HSE06": -0.048, "PBEsol": -0.173}, "r2SCAN": {"neighbours_ang": "2 Ge at 2.288, 1 Ge at 2.486, 2 Ge at 2.493, 1 Ge at 2.500", "bader_charge_e": 0.2, "moment_muB": 1.96, "gap_on_a_mesh_that_misses_the_band_edges_eV": 0.74}}, {"height_ang": 0.0, "segregation_energy_eV": {"r2SCAN": 0.185}, "r2SCAN": {"neighbours_ang": "3 Ge at 2.499, 1 Ge at 2.503, 2 Ge at 2.758", "bader_charge_e": 0.4, "moment_muB": 2.9, "gap_on_a_mesh_that_misses_the_band_edges_eV": 0.21}}, {"height_ang": -1.66, "segregation_energy_eV": {"r2SCAN": 0.016}, "r2SCAN": {"neighbours_ang": "1 Ge at 2.368, 1 Ge at 2.391, 1 Ge at 2.451, 2 Ge at 2.463, 1 Ge at 2.471", "bader_charge_e": 0.2, "moment_muB": 2.08, "gap_on_a_mesh_that_misses_the_band_edges_eV": 0.43}}, {"height_ang": -3.27, "segregation_energy_eV": {"r2SCAN": 0.14}, "r2SCAN": {"neighbours_ang": "1 Ge at 2.364, 1 Ge at 2.392, 1 Ge at 2.457, 3 Ge at 2.466", "bader_charge_e": 0.2, "moment_muB": 2.07, "gap_on_a_mesh_that_misses_the_band_edges_eV": 0.4}}, {"height_ang": -6.56, "segregation_energy_eV": {"r2SCAN": 0.163}, "r2SCAN": {"neighbours_ang": "2 Ge at 2.377, 4 Ge at 2.462", "bader_charge_e": 0.2, "moment_muB": 2.05, "gap_on_a_mesh_that_misses_the_band_edges_eV": 0.42}}, {"height_ang": -6.98, "role": "the reference", "stands_at_eV": 0.0, "r2SCAN": {"neighbours_ang": "3 Ge at 2.483, 1 Ge at 2.487, 3 Ge at 2.868, 3 Ge at 2.871", "bader_charge_e": 0.3, "moment_muB": 2.24, "gap_on_a_mesh_that_misses_the_band_edges_eV": 0.5}}, {"height_ang": 8.2, "segregation_energy_eV": {"r2SCAN": 0.149}, "r2SCAN": {"neighbours_ang": "2 Ge at 2.377, 3 Ge at 2.460, 1 Ge at 2.466", "bader_charge_e": 0.2, "moment_muB": 2.05, "gap_on_a_mesh_that_misses_the_band_edges_eV": 0.4}}], "relaxation_volume_at_the_reference_from_the_cell's_pressure_r2SCAN_ang3": 5.4, "clean_fault_r2SCAN": {"energy_mJ_per_m2": 33.8, "expansion_along_the_normal_ang": 0.009, "volume_for_each_site_ang3": 22.92}, "perfect_crystal_r2SCAN": {"space_group": "Fd-3m (227)", "unstrained_cell_to_which_the_indices_refer": {"a_ang": 5.68, "b_ang": 5.68, "c_ang": 5.68, "alpha": 90.0, "beta": 90.0, "gamma": 90.0}, "bulk_modulus_at_fixed_shape_and_sites_GPa": 73, "unstrained_gap_on_its_own_denser_mesh_eV": 0.37}, "structures_r2SCAN": {"about": "The atoms are those nearest the guest, in Å from it, with z along the fault's normal.", "cell_ang": [[12.049, -6.957, 0.0], [0.0, 13.913, 0.0], [0.0, 0.0, 32.812]], "at_a_height_of_0.0_ang": ["Fe 0.000 0.000 0.000", "Ge 0.625 -0.369 2.168", "Ge 0.629 -0.357 -2.172", "Ge 0.535 2.091 1.234", "Ge -1.543 -1.509 -1.244", "Ge -1.546 -1.514 1.240", "Ge 0.537 2.097 -1.251", "Ge 2.599 -1.498 -1.252", "Ge 2.599 -1.502 1.247", "Ge -1.483 3.186 2.069", "Ge -3.502 -0.310 2.071", "Ge -3.501 -0.310 -2.077", "Ge -1.484 3.188 -2.079", "Ge -3.471 2.004 1.237", "Ge -3.470 2.005 -1.244"], "at_the_reference": ["Fe 0.000 0.000 0.000", "Ge 2.027 1.171 -0.825", "Ge 0.001 -2.342 -0.824", "Ge -2.028 1.173 -0.825", "Ge 0.000 0.000 2.487", "Ge -2.028 -1.171 -1.651", "Ge -0.001 2.346 -1.653", "Ge 2.030 -1.173 -1.652", "Ge 2.028 1.170 1.661", "Ge -2.029 1.171 1.660", "Ge 0.000 -2.344 1.661"]}, "run_times": ["r²SCAN relaxation of the perfect crystal, in VASP (2 atoms): 169 s on 16 vCPUs (AMD EPYC).", "r²SCAN relaxation of a fault, with single points of it and of the perfect crystal, in VASP (20 atoms): 282 s on 32 vCPUs (AMD EPYC).", "a search of a guest's sites and forms on the learned potential PET-MAD (240 atoms): 172 s on 16 vCPUs (AMD EPYC).", "r²SCAN runs of the wide cell without a guest, in VASP, 2 runs (240 atoms): 814 to 3,998 s each on 32 vCPUs (AMD EPYC).", "r²SCAN relaxation and single point of a guest at one site, in VASP, 10 runs (241 atoms): 5,416 to 19,783 s each on 32 vCPUs (AMD EPYC, Intel Xeon).", "HSE06 single points on r²SCAN's structures, in VASP, 2 runs (241 atoms): 10,663 to 13,481 s each on 32 vCPUs (AMD EPYC).", "PBEsol search for the perfect crystal's volume, in VASP (2 atoms): 15 s on 16 vCPUs (AMD EPYC).", "PBEsol single points on r²SCAN's structures, in VASP, 2 runs (241 atoms): 2,573 to 6,550 s each on 32 vCPUs (AMD EPYC)."]}